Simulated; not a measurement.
{"series": "added HF, on AlN(10-10), with one F on each top Al and one H on each top N", "what_changes": "the coverage", "about": "These values are gathered from the members' own records, and the series may have further members that aren't given here. A pair of members is compared in the methods that have both. The methods disagree on it if two put it in opposite orders, each by more than any stated margin, and it's otherwise too close to tell if one is within that margin. Signs are counted likewise. A percentage is null where the mean size is within the margin. Agreement between methods doesn't show that they're right.", "quantities": [{"quantity": "the mean energy of HF(g) → HF(surface, split or whole), in eV", "methods_and_checks": ["r²SCAN+rVV10, on the lowest structures that a search on learned potentials and DFT's relaxations found. A mean or a change counts from the starting surface. RPBE, rev-vdW-DF2 and HSE06 are single points on the r²SCAN+rVV10 structures and lattice, and of those only rev-vdW-DF2 has dispersion. The cell keeps the untreated lattice, so a modified layer can be strained. Energies have no zero-point, thermal or spin–orbit terms, and none is a barrier. These values haven't been checked against measurements."], "members": [{"member": "1.1 per nm², or 1/6 for each (1×1) cell of the unreconstructed face", "note": "The added atoms lie on the surface, and break none of its back bonds. Still whole: 1 of the 1 HF.", "r²SCAN+rVV10": -0.56, "RPBE": -0.15, "rev-vdW-DF2": -0.45, "HSE06": -0.36}, {"member": "2.2 per nm², or 1/3 for each (1×1) cell of the unreconstructed face", "note": "Back bonds broken in the cell: 3 (1 of them to the starting surface's bridging OH, NHₓ or F). Added atoms that lie beneath a neighbour, other than H on N, O or a halogen: 0. Atoms other than H, N, O, S and halogens that lie over 1.2 Å from the starting places that they best match: 1 Al (up to 2.9 Å; 1 lifted by over 1.5 Å, and at most 1.7). Still whole: 0 of the 2 HF. New bonds among the surface's own atoms: 1 Al–N.", "r²SCAN+rVV10": -1.11, "RPBE": -0.59, "rev-vdW-DF2": -0.96, "HSE06": -0.83}, {"member": "4.3 per nm², or 2/3 for each (1×1) cell of the unreconstructed face", "note": "Back bonds broken in the cell: 5 (3 of them to the starting surface's bridging OH, NHₓ or F). Added atoms that lie beneath a neighbour, other than H on N, O or a halogen: 0. Atoms other than H, N, O, S and halogens that lie over 1.2 Å from the starting places that they best match: 1 Al (up to 2.9 Å; 1 lifted by over 1.5 Å, and at most 1.8). Still whole: 0 of the 4 HF. New bonds among the surface's own atoms: 1 Al–N. Formed, and still on the surface: 1 NH₄⁺.", "r²SCAN+rVV10": -1.31, "RPBE": -0.83, "rev-vdW-DF2": -1.16, "HSE06": -1.05}, {"member": "6.5 per nm², or 1 for each (1×1) cell of the unreconstructed face", "note": "Back bonds broken in the cell: 8 (4 of them to the starting surface's bridging OH, NHₓ or F). Added atoms that lie beneath a neighbour, other than H on N, O or a halogen: 1. Atoms other than H, N, O, S and halogens that lie over 1.2 Å from the starting places that they best match: 2 Al (up to 3.0 Å; 2 lifted by over 1.5 Å, and at most 2.6). Still whole: 0 of the 6 HF. Formed, and still on the surface: 2 NH₃ (2 bonded to an atom of the surface).", "r²SCAN+rVV10": -1.32, "RPBE": -0.94, "rev-vdW-DF2": -1.18, "HSE06": -1.11}, {"member": "8.6 per nm², or 4/3 for each (1×1) cell of the unreconstructed face", "note": "Back bonds broken in the cell: 8 (4 of them to the starting surface's bridging OH, NHₓ or F). Added atoms that lie beneath a neighbour, other than H on N, O or a halogen: 0. Atoms other than H, N, O, S and halogens that lie over 1.2 Å from the starting places that they best match: 2 Al (up to 2.8 Å; 2 lifted by over 1.5 Å, and at most 2.7). Still whole: 0 of the 8 HF. Formed, and still on the surface: 2 NH₃ (2 bonded to an atom of the surface).", "r²SCAN+rVV10": -1.47, "RPBE": -1.01, "rev-vdW-DF2": -1.31, "HSE06": -1.23}], "agreement": {"margin": 0.03, "all methods": {"on_each_member's_sign": {"agree": 5, "disagree": 0}, "on_each_pair's_order": {"agree": 9, "disagree": 0, "too_close_to_tell": 1}}, "RPBE against r²SCAN+rVV10": {"on_each_member's_sign": {"agree": 5, "disagree": 0}, "on_each_pair's_order": {"agree": 9, "disagree": 0, "too_close_to_tell": 1}, "mean_difference": 0.45, "mean_absolute_difference_as_percent_of_the_mean_size": 39.0, "mean_absolute_difference_in_changes_between_members_as_percent_of_their_mean_size": 17.2}, "rev-vdW-DF2 against r²SCAN+rVV10": {"on_each_member's_sign": {"agree": 5, "disagree": 0}, "on_each_pair's_order": {"agree": 9, "disagree": 0, "too_close_to_tell": 1}, "mean_difference": 0.142, "mean_absolute_difference_as_percent_of_the_mean_size": 12.3, "mean_absolute_difference_in_changes_between_members_as_percent_of_their_mean_size": 5.4}, "HSE06 against r²SCAN+rVV10": {"on_each_member's_sign": {"agree": 5, "disagree": 0}, "on_each_pair's_order": {"agree": 9, "disagree": 0, "too_close_to_tell": 1}, "mean_difference": 0.238, "mean_absolute_difference_as_percent_of_the_mean_size": 20.6, "mean_absolute_difference_in_changes_between_members_as_percent_of_their_mean_size": 10.3}}}, {"quantity": "the rise of the vacuum level over the slab's inside, in eV", "methods_and_checks": [{"for": ["1.1 per nm², or 1/6 for each (1×1) cell of the unreconstructed face"], "about": "r²SCAN+rVV10, on the lowest structures that a search on learned potentials and DFT's relaxations found. A mean or a change counts from the starting surface. RPBE, rev-vdW-DF2 and HSE06 are single points on the r²SCAN+rVV10 structures and lattice, and of those only rev-vdW-DF2 has dispersion. The cell keeps the untreated lattice, so a modified layer can be strained. Energies have no zero-point, thermal or spin–orbit terms, and none is a barrier. These values haven't been checked against measurements."}, {"for": ["2.2 per nm², or 1/3 for each (1×1) cell of the unreconstructed face", "4.3 per nm², or 2/3 for each (1×1) cell of the unreconstructed face", "6.5 per nm², or 1 for each (1×1) cell of the unreconstructed face", "8.6 per nm², or 4/3 for each (1×1) cell of the unreconstructed face"], "about": "r²SCAN+rVV10, on the lowest structures that a search on learned potentials and DFT's relaxations found. A mean or a change counts from the starting surface. RPBE, rev-vdW-DF2 and HSE06 are single points on the r²SCAN+rVV10 structures and lattice, and of those only rev-vdW-DF2 has dispersion. The cell keeps the untreated lattice, so a modified layer can be strained. Energies have no zero-point, thermal or spin–orbit terms, and none is a barrier. These values haven't been checked against measurements. A rebuilt layer's shift of levels depends on the structure that its search ended in, which all the methods share. In 76 such layers a second search moved it by a mean 22% (0.24 eV) in r²SCAN+rVV10, and by up to 2 eV, with a change of sign. It moved 78 plain overlayers' shifts by a mean 4%, and seven of those by 0.05 to 0.5 eV."}], "members": [{"member": "1.1 per nm², or 1/6 for each (1×1) cell of the unreconstructed face", "r²SCAN+rVV10": 0.02, "RPBE": 0.03, "rev-vdW-DF2": 0.02, "HSE06": 0.03}, {"member": "2.2 per nm², or 1/3 for each (1×1) cell of the unreconstructed face", "r²SCAN+rVV10": 0.56, "RPBE": 0.54, "rev-vdW-DF2": 0.54, "HSE06": 0.58}, {"member": "4.3 per nm², or 2/3 for each (1×1) cell of the unreconstructed face", "r²SCAN+rVV10": -1.94, "RPBE": -1.91, "rev-vdW-DF2": -1.9, "HSE06": -1.94}, {"member": "6.5 per nm², or 1 for each (1×1) cell of the unreconstructed face", "r²SCAN+rVV10": -1.51, "RPBE": -1.47, "rev-vdW-DF2": -1.46, "HSE06": -1.54}, {"member": "8.6 per nm², or 4/3 for each (1×1) cell of the unreconstructed face", "r²SCAN+rVV10": -1.1, "RPBE": -1.07, "rev-vdW-DF2": -1.08, "HSE06": -1.1}], "agreement": {"margin": 0.03, "all methods": {"on_each_member's_sign": {"agree": 4, "disagree": 0, "too_close_to_tell": 1}, "on_each_pair's_order": {"agree": 10, "disagree": 0}}, "RPBE against r²SCAN+rVV10": {"on_each_member's_sign": {"agree": 4, "disagree": 0, "too_close_to_tell": 1}, "on_each_pair's_order": {"agree": 10, "disagree": 0}, "mean_difference": 0.018, "mean_absolute_difference_as_percent_of_the_mean_size": 2.5, "mean_absolute_difference_in_changes_between_members_as_percent_of_their_mean_size": 2.1}, "rev-vdW-DF2 against r²SCAN+rVV10": {"on_each_member's_sign": {"agree": 4, "disagree": 0, "too_close_to_tell": 1}, "on_each_pair's_order": {"agree": 10, "disagree": 0}, "mean_difference": 0.018, "mean_absolute_difference_as_percent_of_the_mean_size": 2.5, "mean_absolute_difference_in_changes_between_members_as_percent_of_their_mean_size": 2.8}, "HSE06 against r²SCAN+rVV10": {"on_each_member's_sign": {"agree": 4, "disagree": 0, "too_close_to_tell": 1}, "on_each_pair's_order": {"agree": 10, "disagree": 0}, "mean_difference": 0.0, "mean_absolute_difference_as_percent_of_the_mean_size": 1.2, "mean_absolute_difference_in_changes_between_members_as_percent_of_their_mean_size": 1.7}}}, {"quantity": "the energy to take off AlF₃(g), in eV", "methods_and_checks": ["r²SCAN+rVV10. Each value is one local removal from the lowest structure that a search found, with ligands from within 5 Å. What stays behind was only relaxed, so a value is an upper bound, and can jump by several eV between members with the atom that was within reach and how well its hole heals. All the methods share those structures, so their agreement doesn't make such a jump a trend in etching. None has been checked against a measurement. RPBE, rev-vdW-DF2 and HSE06 are single points on the r²SCAN+rVV10 structures and lattice, and of those only rev-vdW-DF2 has dispersion. The cell keeps the untreated lattice, so a modified layer can be strained. Energies have no zero-point, thermal or spin–orbit terms, and none is a barrier."], "members": [{"member": "1.1 per nm², or 1/6 for each (1×1) cell of the unreconstructed face", "note": "Bonds cut: 3 Al–N, 1 Al–F and 1 F–H. It had 1 of its 3 ligands, and took 2 from other atoms.", "r²SCAN+rVV10": 4.26, "RPBE": 2.84, "rev-vdW-DF2": 3.79, "HSE06": 3.65}, {"member": "2.2 per nm², or 1/3 for each (1×1) cell of the unreconstructed face", "note": "Bonds cut: 1 Al–N. It had 3 of its 3 ligands already.", "r²SCAN+rVV10": 2.88, "RPBE": 1.56, "rev-vdW-DF2": 2.51, "HSE06": 2.22}, {"member": "4.3 per nm², or 2/3 for each (1×1) cell of the unreconstructed face", "note": "Bonds cut: 1 Al–N. It had 3 of its 3 ligands already.", "r²SCAN+rVV10": 2.52, "RPBE": 1.14, "rev-vdW-DF2": 2.12, "HSE06": 1.86}, {"member": "6.5 per nm², or 1 for each (1×1) cell of the unreconstructed face", "note": "Bonds cut: 1 Al–N and 1 Al–F. It had 3 of its 3 ligands already.", "r²SCAN+rVV10": 2.83, "RPBE": 1.76, "rev-vdW-DF2": 2.46, "HSE06": 2.32}, {"member": "8.6 per nm², or 4/3 for each (1×1) cell of the unreconstructed face", "note": "Bonds cut: 1 Al–N and 1 Al–F. It had 3 of its 3 ligands already.", "r²SCAN+rVV10": 3.04, "RPBE": 2.12, "rev-vdW-DF2": 2.7, "HSE06": 2.58}], "agreement": {"margin": 0.03, "all methods": {"on_each_member's_sign": {"agree": 5, "disagree": 0}, "on_each_pair's_order": {"agree": 9, "disagree": 1}}, "RPBE against r²SCAN+rVV10": {"on_each_member's_sign": {"agree": 5, "disagree": 0}, "on_each_pair's_order": {"agree": 9, "disagree": 1}, "mean_difference": -1.22, "mean_absolute_difference_as_percent_of_the_mean_size": 39.3, "mean_absolute_difference_in_changes_between_members_as_percent_of_their_mean_size": 35.5}, "rev-vdW-DF2 against r²SCAN+rVV10": {"on_each_member's_sign": {"agree": 5, "disagree": 0}, "on_each_pair's_order": {"agree": 10, "disagree": 0}, "mean_difference": -0.39, "mean_absolute_difference_as_percent_of_the_mean_size": 12.6, "mean_absolute_difference_in_changes_between_members_as_percent_of_their_mean_size": 7.9}, "HSE06 against r²SCAN+rVV10": {"on_each_member's_sign": {"agree": 5, "disagree": 0}, "on_each_pair's_order": {"agree": 9, "disagree": 1}, "mean_difference": -0.58, "mean_absolute_difference_as_percent_of_the_mean_size": 18.7, "mean_absolute_difference_in_changes_between_members_as_percent_of_their_mean_size": 14.9}}}, {"quantity": "the energy to take off NH₃(g), in eV", "methods_and_checks": ["r²SCAN+rVV10. Each value is one local removal from the lowest structure that a search found, with ligands from within 5 Å. What stays behind was only relaxed, so a value is an upper bound, and can jump by several eV between members with the atom that was within reach and how well its hole heals. All the methods share those structures, so their agreement doesn't make such a jump a trend in etching. None has been checked against a measurement. RPBE, rev-vdW-DF2 and HSE06 are single points on the r²SCAN+rVV10 structures and lattice, and of those only rev-vdW-DF2 has dispersion. The cell keeps the untreated lattice, so a modified layer can be strained. Energies have no zero-point, thermal or spin–orbit terms, and none is a barrier."], "members": [{"member": "1.1 per nm², or 1/6 for each (1×1) cell of the unreconstructed face", "note": "Bonds cut: 3 Al–N, 1 N–H and 1 F–H. It had 1 of its 3 ligands, and took 2 from other atoms.", "r²SCAN+rVV10": 2.46, "RPBE": 1.72, "rev-vdW-DF2": 2.29, "HSE06": 2.28}, {"member": "2.2 per nm², or 1/3 for each (1×1) cell of the unreconstructed face", "note": "Bonds cut: 4 Al–N and 3 N–H. It had none of its 3 ligands, and took 3 from other atoms. With the rest in its lowest known form it would be 1.22 eV in r²SCAN+rVV10.", "r²SCAN+rVV10": 3.07, "RPBE": 2.03, "rev-vdW-DF2": 2.82, "HSE06": 2.75}, {"member": "4.3 per nm², or 2/3 for each (1×1) cell of the unreconstructed face", "note": "Bonds cut: 1 N–H. It had 3 of its 3 ligands already.", "r²SCAN+rVV10": 2.3, "RPBE": 1.86, "rev-vdW-DF2": 2.21, "HSE06": 2.13}, {"member": "6.5 per nm², or 1 for each (1×1) cell of the unreconstructed face", "note": "Bonds cut: 1 Al–N. It had 3 of its 3 ligands already.", "r²SCAN+rVV10": 1.62, "RPBE": 0.91, "rev-vdW-DF2": 1.46, "HSE06": 1.33}, {"member": "8.6 per nm², or 4/3 for each (1×1) cell of the unreconstructed face", "note": "Bonds cut: 1 Al–N. It had 3 of its 3 ligands already.", "r²SCAN+rVV10": 1.73, "RPBE": 1.25, "rev-vdW-DF2": 1.63, "HSE06": 1.54}], "agreement": {"margin": 0.03, "all methods": {"on_each_member's_sign": {"agree": 5, "disagree": 0}, "on_each_pair's_order": {"agree": 9, "disagree": 1}}, "RPBE against r²SCAN+rVV10": {"on_each_member's_sign": {"agree": 5, "disagree": 0}, "on_each_pair's_order": {"agree": 9, "disagree": 1}, "mean_difference": -0.682, "mean_absolute_difference_as_percent_of_the_mean_size": 30.5, "mean_absolute_difference_in_changes_between_members_as_percent_of_their_mean_size": 40.2}, "rev-vdW-DF2 against r²SCAN+rVV10": {"on_each_member's_sign": {"agree": 5, "disagree": 0}, "on_each_pair's_order": {"agree": 10, "disagree": 0}, "mean_difference": -0.154, "mean_absolute_difference_as_percent_of_the_mean_size": 6.9, "mean_absolute_difference_in_changes_between_members_as_percent_of_their_mean_size": 10.7}, "HSE06 against r²SCAN+rVV10": {"on_each_member's_sign": {"agree": 5, "disagree": 0}, "on_each_pair's_order": {"agree": 10, "disagree": 0}, "mean_difference": -0.23, "mean_absolute_difference_as_percent_of_the_mean_size": 10.3, "mean_absolute_difference_in_changes_between_members_as_percent_of_their_mean_size": 11.3}}}]}